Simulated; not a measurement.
{"material": "I4₁/a BaWO₄(001) on Pnma Sb₂S₃(100)", "family": "junctions of semiconductors and insulators", "design": {"substrate": "Sb2S3", "film": "BaWO4", "fit": 1}, "method": "One abrupt interface between two stoichiometric slabs in vacuum, at 0 K, with the film strained to the substrate. Indices are on the axes of each space group's standard setting. Each crystal was relaxed beforehand in r²SCAN+rVV10 in VASP. The learned potential PET-MAD ranked its faces and endings, and with D3 chose the arrangement, and but for magnetic metals and some other magnets set the film's thinning and inner displacements and each slab's far face, which DFT holds as they are. r²SCAN+rVV10 in our DFT code (PAW, 480 eV, dipole correction) relaxed up to 6 Å on each side of the interface, and the same atoms of each slab alone, for up to three pairs of endings. The values are those of the pair with the highest work of separation less the cost of its two cuts, which is the potential's less what the bare slabs gain in DFT. Band edges are those of the unstrained bulk crystals in HSE06, plus any spin–orbit shift from r²SCAN in VASP, lined up by the atoms' potentials in each slab's middle, and followed to the interface along any field there.", "check_against_measurements": {"summary": "The valence offsets were compared with published measurements on 103 pairs, whatever face was measured, and the conduction offsets on 40, many of them derived from measured gaps. They were 0.91 and 0.93 eV off (root mean square). Half of the valence offsets were within 0.38 eV, but 19 missed by over 1 eV, and the worst by 3.9 eV. Sorted afterwards, those with a face that is said to be made neutral by a partly filled plane, or with a warning of a field, did no better than predicting no change, and those with a gap of over 6 eV were about 1.2 eV off. The work and the dipole are unchecked. About a fifth of the library was added after this comparison: most of its magnets, ordered alloys and semimetals, every crystal of over 24 atoms, and those with Pr, Nd or a noble gas.", "properties": {"valence offset": {"bar": "missed, with a mean error in a change of 0.92 eV, against a bar of 0.35 and 1.76 for predicting no change", "least_change_taken_as_resolved": "0.95 eV"}, "conduction offset": {"bar": "missed, with a mean error in a change of 0.70 eV, against a bar of 0.35 and 1.42 for predicting no change", "least_change_taken_as_resolved": "0.95 eV"}}}, "known_limit": "Our DFT code often warns that a k-mesh, which is shifted off Γ, lacks the crystal's symmetry. For 107 bulk crystals with that warning, the HSE06 gaps were within 0.1 eV of VASP's. Its effect on the slabs is untested.", "warnings": ["Nothing tests how far the two crystals would react in time, or whether this interface could be grown. Other faces, endings or oxygen contents can give very different values."], "substrate": {"formula": "Sb2S3", "space_group": "Pnma", "lattice_lengths_A": [11.443, 3.839, 11.22], "face": "(100)", "cells_in_the_ending": 1, "outer_planes_before_relaxing": "S, SbS at 0.8 Å, SbS at 1.9 Å, SbS at 2.8 Å", "on_the_relaxed_bare_face": "each element's outermost atom lies at a depth of 0.0 Å for S and 0.7 Å for Sb", "hse06_gap_eV": 1.78, "r2scan_rvv10_gap_without_spin_orbit_coupling_eV": 1.47, "spin_orbit_coupling_included": true, "bare_ionisation_energy_eV": 5.79, "bare_electron_affinity_eV": 4.0}, "film": {"formula": "BaWO4", "space_group": "I4_1/a", "lattice_lengths_A": [5.609, 5.609, 12.56], "face": "(001)", "cells_in_the_ending": 1, "outer_planes_before_relaxing": "O₂, BaW at 1.0 Å, O₂ at 2.0 Å", "on_the_relaxed_bare_face": "each element's outermost atom lies at a depth of 0.0 Å for O, 0.9 Å for Ba and 1.0 Å for W", "note": "The lattice lengths are the unstrained crystal's, and the bare levels the strained film's.", "hse06_gap_eV": 6.22, "r2scan_rvv10_gap_without_spin_orbit_coupling_eV": 5.19, "spin_orbit_coupling_included": true, "bare_ionisation_energy_eV": 8.04, "bare_electron_affinity_eV": 1.82}, "fit": "4 cells of BaWO₄(001) on 3 of Sb₂S₃(100), with [010] along [001], in 129.2 Å² and 264 atoms; the film is strained by +2.7% and +0.0% in the plane and −1.3% along its normal", "values": {"valence_offset_eV": -2.35, "conduction_offset_eV": 2.08, "work_of_separation_J_per_m2": 0.28, "shortest_distance_across_A": 2.75, "interface_dipole_eV": -0.1, "alignment": "straddling (type I), with the lower conduction edge in Sb₂S₃ and the higher valence edge in Sb₂S₃"}, "standard_errors": {}, "definitions": {"valence_offset_eV": "The film's valence edge less the substrate's.", "conduction_offset_eV": "The film's conduction edge less the substrate's.", "work_of_separation_J_per_m2": "The energy to part the interface into two relaxed slabs, with the film still strained.", "shortest_distance_across_A": "The shortest distance between an atom of the substrate and one of the film.", "interface_dipole_eV": "How far joining raises the film's levels against the substrate's, from where a common vacuum level puts them."}, "search": ["the learned potential PET-MAD, with D3's dispersion, relaxed 32 placings, and has a work of separation of 0.28 J/m² for this one", "Sb₂S₃ ends, before relaxing and in one cell of its face, in S, SbS at 0.8 Å, SbS at 1.9 Å, SbS at 2.8 Å", "BaWO₄ ends, before relaxing and in one cell of its face, in O₂, BaW at 1.0 Å, O₂ at 2.0 Å"], "other_endings": [], "bonding": "shortest distance across 2.75 Å (O–Sb, the film's atom first); contacts within 1.17 times their covalent radii and 0.7 Å of both atoms' shortest: Ba–S 2.3 per nm² at 3.20–3.55 Å", "structure": {"cell_A": [[0.0, 11.22, 0.0], [-11.517, 0.0, 0.0], [0.0, 0.0, 56.0]], "symbols": "S Sb S S Sb Sb S S Sb S S Sb S S Sb Sb S S Sb S S Sb S S Sb Sb S S Sb S S Sb S S Sb Sb S S Sb S S Sb S S Sb Sb S S Sb S S Sb S S Sb Sb S S Sb S S Sb S S Sb Sb S S Sb S S Sb S S Sb Sb S S Sb S S Sb S S Sb Sb S S Sb S S Sb S S Sb Sb S S Sb S S Sb S S Sb Sb S S Sb S S Sb S S Sb Sb S S Sb S O O Ba W O O O O Ba W O O O O Ba W O O O O Ba W O O O O Ba W O O O O Ba W O O O O Ba W O O O O Ba W O O O O Ba W O O O O Ba W O O O O Ba W O O O O Ba W O O O O Ba W O O O O Ba W O O O O Ba W O O O O Ba W O O O O Ba W O O O O Ba W O O O O Ba W O O O O Ba W O O O O Ba W O O O O Ba W O O O O Ba W O O O O Ba W O O", "substrate_atoms": 120, "positions_from_the_learned_potential_A": [[-6.73, 2.08, 7.33], [-4.81, 0.43, 8.02], [-4.81, 4.95, 8.07], [-6.72, 9.77, 9.15], [-6.73, 3.83, 9.26], [-4.8, 7.6, 10.01], [-4.8, 1.31, 10.29], [-6.72, 6.25, 11.04], [-6.73, 10.8, 11.38], [-4.8, 9.02, 12.06], [-6.72, 3.47, 13.06], [-4.8, 5.22, 13.71], [-4.8, 0.68, 13.98], [-6.72, 6.98, 14.83], [-6.72, 1.95, 15.08], [-4.8, 9.27, 15.73], [-4.8, 4.24, 15.98], [-6.72, 10.54, 16.83], [-6.72, 6.0, 17.1], [-4.8, 7.75, 17.75], [-6.72, 2.14, 18.78], [-4.8, 0.39, 19.43], [-4.8, 4.93, 19.71], [-6.72, 9.85, 20.56], [-6.72, 3.66, 20.8], [-4.8, 7.56, 21.46], [-4.8, 1.37, 21.7], [-6.72, 6.29, 22.55], [-6.72, 10.83, 22.82], [-4.8, 9.08, 23.47], [-6.69, 3.42, 24.52], [-4.8, 5.24, 25.18], [-4.81, 0.63, 25.49], [-6.76, 6.91, 26.27], [-6.74, 2.0, 26.56], [-4.81, 9.49, 27.11], [-4.76, 4.2, 27.43], [-6.68, 10.5, 28.46], [-6.71, 6.01, 28.59], [-4.78, 7.66, 29.07], [-2.89, 2.08, 7.33], [-0.97, 0.43, 8.02], [-0.97, 4.95, 8.07], [-2.88, 9.77, 9.15], [-2.89, 3.83, 9.26], [-0.96, 7.6, 10.01], [-0.96, 1.31, 10.29], [-2.88, 6.25, 11.04], [-2.89, 10.8, 11.38], [-0.97, 9.02, 12.06], [-2.88, 3.47, 13.06], [-0.96, 5.22, 13.71], [-0.96, 0.68, 13.98], [-2.88, 6.98, 14.83], [-2.88, 1.95, 15.08], [-0.96, 9.27, 15.73], [-0.96, 4.24, 15.98], [-2.88, 10.54, 16.83], [-2.88, 6.0, 17.1], [-0.96, 7.75, 17.75], [-2.88, 2.14, 18.78], [-0.96, 0.39, 19.43], [-0.96, 4.93, 19.71], [-2.88, 9.85, 20.56], [-2.88, 3.66, 20.8], [-0.96, 7.56, 21.46], [-0.96, 1.37, 21.7], [-2.88, 6.29, 22.55], [-2.88, 10.83, 22.82], [-0.96, 9.08, 23.47], [-2.91, 3.43, 24.48], [-0.95, 5.18, 25.12], [-0.96, 0.67, 25.45], [-2.84, 6.93, 26.22], [-2.85, 1.97, 26.52], [-0.92, 9.43, 27.17], [-0.96, 4.13, 27.36], [-2.88, 10.53, 28.31], [-2.87, 5.97, 28.47], [-0.93, 7.77, 29.11], [-10.57, 2.08, 7.33], [-8.65, 0.43, 8.02], [-8.65, 4.95, 8.07], [-10.56, 9.77, 9.15], [-10.56, 3.83, 9.26], [-8.64, 7.6, 10.01], [-8.64, 1.31, 10.29], [-10.56, 6.25, 11.04], [-10.57, 10.8, 11.38], [-8.64, 9.02, 12.06], [-10.56, 3.47, 13.06], [-8.64, 5.22, 13.71], [-8.64, 0.68, 13.98], [-10.56, 6.98, 14.83], [-10.56, 1.95, 15.08], [-8.64, 9.27, 15.73], [-8.64, 4.24, 15.98], [-10.56, 10.54, 16.83], [-10.56, 6.0, 17.1], [-8.64, 7.75, 17.75], [-10.56, 2.14, 18.78], [-8.64, 0.39, 19.43], [-8.64, 4.93, 19.71], [-10.56, 9.85, 20.56], [-10.56, 3.66, 20.8], [-8.64, 7.56, 21.46], [-8.64, 1.37, 21.7], [-10.56, 6.29, 22.55], [-10.56, 10.83, 22.82], [-8.64, 9.08, 23.47], [-10.55, 3.41, 24.46], [-8.62, 5.23, 25.18], [-8.61, 0.64, 25.53], [-10.54, 6.89, 26.25], [-10.55, 2.03, 26.52], [-8.65, 9.43, 27.32], [-8.66, 4.12, 27.38], [-10.58, 10.57, 28.46], [-10.6, 6.01, 28.54], [-8.68, 7.67, 29.25], [-3.69, 0.51, 48.67], [-0.36, 10.11, 48.67], [-2.02, 8.11, 47.74], [-4.9, 10.92, 47.67], [-11.49, 0.99, 46.73], [-4.06, 9.62, 46.74], [-1.28, 9.63, 45.62], [-2.76, 0.99, 45.62], [-4.89, 8.11, 44.65], [-2.02, 10.92, 44.63], [-3.32, 10.19, 43.65], [-0.71, 0.42, 43.65], [-0.71, 8.84, 42.55], [-3.32, 1.78, 42.55], [-4.9, 10.92, 41.55], [-2.02, 8.11, 41.56], [-2.74, 9.4, 40.56], [-1.29, 1.21, 40.56], [-4.17, 1.21, 39.43], [-11.38, 9.4, 39.43], [-2.02, 10.92, 38.45], [-4.9, 8.11, 38.43], [-0.44, 1.78, 37.45], [-3.59, 8.84, 37.45], [-3.59, 0.42, 36.35], [-0.44, 10.19, 36.35], [-2.0, 8.1, 35.33], [-4.89, 10.92, 35.37], [-11.41, 0.96, 34.36], [-4.15, 9.62, 34.39], [-1.25, 9.59, 33.19], [-2.85, 1.01, 33.38], [-4.92, 8.2, 32.25], [-2.09, 10.95, 32.36], [-3.42, 10.28, 31.41], [-0.93, 0.55, 31.31], [-3.69, 6.12, 48.67], [-0.36, 4.5, 48.67], [-2.02, 2.5, 47.74], [-4.9, 5.31, 47.67], [-11.49, 6.6, 46.73], [-4.06, 4.01, 46.74], [-1.28, 4.02, 45.62], [-2.76, 6.6, 45.62], [-4.89, 2.5, 44.65], [-2.02, 5.31, 44.63], [-3.32, 4.58, 43.65], [-0.71, 6.03, 43.65], [-0.71, 3.23, 42.55], [-3.32, 7.39, 42.55], [-4.9, 5.31, 41.55], [-2.02, 2.5, 41.56], [-2.74, 3.79, 40.56], [-1.29, 6.82, 40.56], [-4.17, 6.82, 39.43], [-11.38, 3.79, 39.43], [-2.02, 5.31, 38.45], [-4.9, 2.5, 38.43], [-0.44, 7.39, 37.45], [-3.59, 3.23, 37.45], [-3.59, 6.03, 36.35], [-0.44, 4.58, 36.35], [-2.01, 2.5, 35.4], [-4.9, 5.31, 35.36], [-11.36, 6.6, 34.35], [-4.18, 4.02, 34.36], [-1.25, 3.9, 33.23], [-2.74, 6.58, 33.11], [-4.86, 2.42, 32.28], [-1.98, 5.21, 32.23], [-3.22, 4.44, 31.21], [-0.66, 5.83, 31.23], [-9.45, 0.51, 48.67], [-6.12, 10.11, 48.67], [-7.77, 8.11, 47.74], [-10.66, 10.92, 47.67], [-5.73, 0.99, 46.73], [-9.82, 9.62, 46.74], [-7.03, 9.63, 45.62], [-8.51, 0.99, 45.62], [-10.65, 8.11, 44.65], [-7.77, 10.92, 44.63], [-9.08, 10.19, 43.65], [-6.47, 0.42, 43.65], [-6.47, 8.84, 42.55], [-9.08, 1.78, 42.55], [-10.65, 10.92, 41.55], [-7.77, 8.11, 41.56], [-8.5, 9.4, 40.56], [-7.05, 1.21, 40.56], [-9.92, 1.21, 39.43], [-5.62, 9.4, 39.43], [-7.77, 10.92, 38.45], [-10.65, 8.11, 38.43], [-6.2, 1.78, 37.45], [-9.35, 8.84, 37.45], [-9.35, 0.42, 36.35], [-6.2, 10.19, 36.35], [-7.79, 8.11, 35.34], [-10.65, 10.91, 35.37], [-5.66, 0.96, 34.37], [-9.93, 9.62, 34.36], [-7.01, 9.62, 33.2], [-8.62, 1.02, 33.4], [-10.66, 8.27, 32.11], [-7.81, 11.01, 32.37], [-9.1, 10.38, 31.35], [-6.62, 0.66, 31.39], [-9.45, 6.12, 48.67], [-6.12, 4.5, 48.67], [-7.77, 2.5, 47.74], [-10.66, 5.31, 47.67], [-5.73, 6.6, 46.73], [-9.82, 4.01, 46.74], [-7.03, 4.02, 45.62], [-8.51, 6.6, 45.62], [-10.65, 2.5, 44.65], [-7.77, 5.31, 44.63], [-9.08, 4.58, 43.65], [-6.47, 6.03, 43.65], [-6.47, 3.23, 42.55], [-9.08, 7.39, 42.55], [-10.65, 5.31, 41.55], [-7.77, 2.5, 41.56], [-8.5, 3.79, 40.56], [-7.05, 6.82, 40.56], [-9.92, 6.82, 39.43], [-5.62, 3.79, 39.43], [-7.77, 5.31, 38.45], [-10.65, 2.5, 38.43], [-6.2, 7.39, 37.45], [-9.35, 3.23, 37.45], [-9.35, 6.03, 36.35], [-6.2, 4.58, 36.35], [-7.77, 2.52, 35.4], [-10.65, 5.31, 35.35], [-5.62, 6.6, 34.36], [-9.94, 4.02, 34.35], [-7.01, 3.98, 33.21], [-8.59, 6.59, 33.12], [-10.65, 2.36, 32.23], [-7.8, 5.25, 32.22], [-8.99, 4.44, 31.18], [-6.51, 5.97, 31.22]], "relaxed_positions_A": [[-6.73, 2.08, 7.33], [-4.81, 0.43, 8.02], [-4.81, 4.95, 8.07], [-6.72, 9.77, 9.15], [-6.73, 3.83, 9.26], [-4.8, 7.6, 10.01], [-4.8, 1.31, 10.29], [-6.72, 6.25, 11.04], [-6.73, 10.8, 11.38], [-4.8, 9.02, 12.06], [-6.72, 3.47, 13.06], [-4.8, 5.22, 13.71], [-4.8, 0.68, 13.98], [-6.72, 6.98, 14.83], [-6.72, 1.95, 15.08], [-4.8, 9.27, 15.73], [-4.8, 4.24, 15.98], [-6.72, 10.54, 16.83], [-6.72, 6.0, 17.1], [-4.8, 7.75, 17.75], [-6.72, 2.14, 18.78], [-4.8, 0.39, 19.43], [-4.8, 4.93, 19.71], [-6.72, 9.85, 20.56], [-6.72, 3.66, 20.8], [-4.8, 7.56, 21.46], [-4.8, 1.37, 21.7], [-6.72, 6.29, 22.55], [-6.72, 10.83, 22.82], [-4.8, 9.08, 23.47], [-6.7, 3.43, 24.52], [-4.8, 5.22, 25.16], [-4.82, 0.65, 25.46], [-6.75, 6.93, 26.27], [-6.73, 1.98, 26.53], [-4.81, 9.46, 27.14], [-4.76, 4.21, 27.42], [-6.69, 10.54, 28.43], [-6.72, 6.02, 28.57], [-4.78, 7.69, 29.08], [-2.89, 2.08, 7.33], [-0.97, 0.43, 8.02], [-0.97, 4.95, 8.07], [-2.88, 9.77, 9.15], [-2.89, 3.83, 9.26], [-0.96, 7.6, 10.01], [-0.96, 1.31, 10.29], [-2.88, 6.25, 11.04], [-2.89, 10.8, 11.38], [-0.97, 9.02, 12.06], [-2.88, 3.47, 13.06], [-0.96, 5.22, 13.71], [-0.96, 0.68, 13.98], [-2.88, 6.98, 14.83], [-2.88, 1.95, 15.08], [-0.96, 9.27, 15.73], [-0.96, 4.24, 15.98], [-2.88, 10.54, 16.83], [-2.88, 6.0, 17.1], [-0.96, 7.75, 17.75], [-2.88, 2.14, 18.78], [-0.96, 0.39, 19.43], [-0.96, 4.93, 19.71], [-2.88, 9.85, 20.56], [-2.88, 3.66, 20.8], [-0.96, 7.56, 21.46], [-0.96, 1.37, 21.7], [-2.88, 6.29, 22.55], [-2.88, 10.83, 22.82], [-0.96, 9.08, 23.47], [-2.89, 3.43, 24.49], [-0.95, 5.19, 25.12], [-0.95, 0.67, 25.42], [-2.84, 6.94, 26.23], [-2.86, 1.94, 26.51], [-0.92, 9.42, 27.19], [-0.96, 4.17, 27.38], [-2.88, 10.57, 28.3], [-2.85, 5.98, 28.47], [-0.94, 7.79, 29.14], [-10.57, 2.08, 7.33], [-8.65, 0.43, 8.02], [-8.65, 4.95, 8.07], [-10.56, 9.77, 9.15], [-10.56, 3.83, 9.26], [-8.64, 7.6, 10.01], [-8.64, 1.31, 10.29], [-10.56, 6.25, 11.04], [-10.57, 10.8, 11.38], [-8.64, 9.02, 12.06], [-10.56, 3.47, 13.06], [-8.64, 5.22, 13.71], [-8.64, 0.68, 13.98], [-10.56, 6.98, 14.83], [-10.56, 1.95, 15.08], [-8.64, 9.27, 15.73], [-8.64, 4.24, 15.98], [-10.56, 10.54, 16.83], [-10.56, 6.0, 17.1], [-8.64, 7.75, 17.75], [-10.56, 2.14, 18.78], [-8.64, 0.39, 19.43], [-8.64, 4.93, 19.71], [-10.56, 9.85, 20.56], [-10.56, 3.66, 20.8], [-8.64, 7.56, 21.46], [-8.64, 1.37, 21.7], [-10.56, 6.29, 22.55], [-10.56, 10.83, 22.82], [-8.64, 9.08, 23.47], [-10.55, 3.42, 24.47], [-8.63, 5.24, 25.17], [-8.62, 0.63, 25.49], [-10.55, 6.92, 26.25], [-10.55, 1.98, 26.5], [-8.65, 9.43, 27.31], [-8.66, 4.17, 27.39], [-10.57, 10.59, 28.44], [-10.58, 6.0, 28.53], [-8.66, 7.68, 29.26], [-3.7, 0.53, 48.64], [-0.37, 10.13, 48.64], [-2.03, 8.13, 47.72], [-4.91, 10.94, 47.65], [-11.5, 1.01, 46.71], [-4.08, 9.64, 46.72], [-1.29, 9.65, 45.59], [-2.77, 1.01, 45.59], [-4.91, 8.13, 44.62], [-2.03, 10.94, 44.6], [-3.34, 10.21, 43.62], [-0.73, 0.44, 43.62], [-0.73, 8.86, 42.52], [-3.34, 1.8, 42.52], [-4.91, 10.94, 41.52], [-2.03, 8.13, 41.53], [-2.76, 9.42, 40.54], [-1.3, 1.23, 40.53], [-4.18, 1.23, 39.41], [-11.4, 9.42, 39.41], [-2.03, 10.94, 38.42], [-4.91, 8.13, 38.41], [-0.46, 1.8, 37.42], [-3.61, 8.86, 37.42], [-3.61, 0.44, 36.32], [-0.46, 10.21, 36.32], [-2.01, 8.13, 35.3], [-4.91, 10.94, 35.34], [-11.43, 0.99, 34.34], [-4.16, 9.64, 34.36], [-1.2, 9.65, 33.22], [-2.88, 1.02, 33.35], [-4.91, 8.18, 32.24], [-2.07, 10.98, 32.35], [-3.35, 10.23, 31.4], [-0.92, 0.61, 31.3], [-3.7, 6.14, 48.64], [-0.37, 4.52, 48.64], [-2.03, 2.52, 47.72], [-4.91, 5.33, 47.65], [-11.5, 6.62, 46.71], [-4.08, 4.03, 46.72], [-1.29, 4.04, 45.59], [-2.77, 6.62, 45.59], [-4.91, 2.52, 44.62], [-2.03, 5.33, 44.6], [-3.34, 4.6, 43.62], [-0.73, 6.05, 43.62], [-0.73, 3.25, 42.52], [-3.34, 7.41, 42.52], [-4.91, 5.33, 41.52], [-2.03, 2.52, 41.53], [-2.76, 3.81, 40.54], [-1.3, 6.84, 40.53], [-4.18, 6.84, 39.41], [-11.4, 3.81, 39.41], [-2.03, 5.33, 38.42], [-4.91, 2.52, 38.41], [-0.46, 7.41, 37.42], [-3.61, 3.25, 37.42], [-3.61, 6.05, 36.32], [-0.46, 4.6, 36.32], [-2.03, 2.51, 35.37], [-4.91, 5.33, 35.34], [-11.39, 6.61, 34.32], [-4.17, 4.06, 34.33], [-1.24, 3.94, 33.32], [-2.76, 6.62, 33.15], [-4.89, 2.5, 32.25], [-1.98, 5.23, 32.31], [-3.19, 4.45, 31.27], [-0.65, 5.83, 31.31], [-9.46, 0.53, 48.64], [-6.13, 10.13, 48.64], [-7.79, 8.13, 47.72], [-10.67, 10.94, 47.65], [-5.75, 1.01, 46.71], [-9.84, 9.64, 46.72], [-7.05, 9.65, 45.59], [-8.53, 1.01, 45.59], [-10.67, 8.13, 44.62], [-7.79, 10.94, 44.6], [-9.09, 10.21, 43.62], [-6.49, 0.44, 43.62], [-6.48, 8.86, 42.52], [-9.09, 1.8, 42.52], [-10.67, 10.94, 41.52], [-7.79, 8.13, 41.53], [-8.52, 9.42, 40.54], [-7.06, 1.23, 40.53], [-9.94, 1.23, 39.41], [-5.64, 9.42, 39.41], [-7.79, 10.94, 38.42], [-10.67, 8.13, 38.41], [-6.21, 1.8, 37.42], [-9.36, 8.86, 37.42], [-9.36, 0.44, 36.32], [-6.21, 10.21, 36.32], [-7.8, 8.14, 35.31], [-10.67, 10.94, 35.33], [-5.67, 1.0, 34.34], [-9.94, 9.64, 34.34], [-6.98, 9.68, 33.24], [-8.67, 1.03, 33.36], [-10.67, 8.19, 32.14], [-7.81, 11.02, 32.36], [-9.05, 10.29, 31.35], [-6.64, 0.68, 31.38], [-9.46, 6.14, 48.64], [-6.13, 4.52, 48.64], [-7.79, 2.52, 47.72], [-10.67, 5.33, 47.65], [-5.75, 6.62, 46.71], [-9.84, 4.03, 46.72], [-7.05, 4.04, 45.59], [-8.53, 6.62, 45.59], [-10.67, 2.52, 44.62], [-7.79, 5.33, 44.6], [-9.09, 4.6, 43.62], [-6.49, 6.05, 43.62], [-6.48, 3.25, 42.52], [-9.09, 7.41, 42.52], [-10.67, 5.33, 41.52], [-7.79, 2.52, 41.53], [-8.52, 3.81, 40.54], [-7.06, 6.84, 40.53], [-9.94, 6.84, 39.41], [-5.64, 3.81, 39.41], [-7.79, 5.33, 38.42], [-10.67, 2.52, 38.41], [-6.21, 7.41, 37.42], [-9.36, 3.25, 37.42], [-9.36, 6.05, 36.32], [-6.21, 4.6, 36.32], [-7.79, 2.53, 35.36], [-10.67, 5.33, 35.33], [-5.64, 6.61, 34.34], [-9.93, 4.05, 34.32], [-6.99, 4.0, 33.28], [-8.6, 6.62, 33.19], [-10.68, 2.49, 32.23], [-7.78, 5.29, 32.3], [-8.95, 4.5, 31.24], [-6.49, 6.01, 31.31]], "largest_force_eV_per_A": 0.042}, "run_times": ["structure search with the learned potential PET-MAD and D3 (264 atoms): 932 s on 16 vCPUs (AMD EPYC).", "r²SCAN+rVV10 potentials and edges of a bulk crystal in our DFT code, 2 runs (12 to 20 atoms): 6 s each on 16 vCPUs (AMD EPYC).", "HSE06 band edges of a bulk crystal in our DFT code, 2 runs (12 to 20 atoms): 18 to 25 s each on 16 vCPUs (AMD EPYC, Intel Xeon).", "r²SCAN+rVV10 relaxation of a slab in our DFT code, 3 runs (120 to 264 atoms): 146 to 1,309 s each on 16 vCPUs (AMD EPYC, Intel Xeon).", "r²SCAN+rVV10 single point of a slab in our DFT code, 3 runs (120 to 264 atoms): 48 to 281 s each on 16 vCPUs (AMD EPYC)."]}